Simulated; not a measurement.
{"material": "Pnma GdGaO₃(100) on F-43m ErNiSb(110)", "family": "junctions of semiconductors and insulators", "design": {"substrate": "ErNiSb", "film": "GdGaO3", "fit": 1}, "method": "One abrupt interface between two stoichiometric slabs in vacuum, at 0 K, with the film strained to the substrate. Indices are on the axes of each space group's standard setting. Each crystal was relaxed beforehand in r²SCAN+rVV10 in VASP. The learned potential PET-MAD ranked its faces and endings, and with D3 chose the arrangement, and but for magnetic metals and some other magnets set the film's thinning and inner displacements and each slab's far face, which DFT holds as they are. r²SCAN+rVV10 in our DFT code (PAW, 480 eV, dipole correction) relaxed up to 6 Å on each side of the interface, and the same atoms of each slab alone, for up to three pairs of endings. The values are those of the pair with the highest work of separation less the cost of its two cuts, which is the potential's less what the bare slabs gain in DFT. Band edges are those of the unstrained bulk crystals in HSE06, plus any spin–orbit shift from r²SCAN in VASP, lined up by the atoms' potentials in each slab's middle, and followed to the interface along any field there.", "check_against_measurements": {"summary": "The valence offsets were compared with published measurements on 103 pairs, whatever face was measured, and the conduction offsets on 40, many of them derived from measured gaps. They were 0.91 and 0.93 eV off (root mean square). Half of the valence offsets were within 0.38 eV, but 19 missed by over 1 eV, and the worst by 3.9 eV. Sorted afterwards, those with a face that is said to be made neutral by a partly filled plane, or with a warning of a field, did no better than predicting no change, and those with a gap of over 6 eV were about 1.2 eV off. The work and the dipole are unchecked. About a fifth of the library was added after this comparison: most of its magnets, ordered alloys and semimetals, every crystal of over 24 atoms, and those with Pr, Nd or a noble gas.", "properties": {"valence offset": {"bar": "missed, with a mean error in a change of 0.92 eV, against a bar of 0.35 and 1.76 for predicting no change", "least_change_taken_as_resolved": "0.95 eV"}, "conduction offset": {"bar": "missed, with a mean error in a change of 0.70 eV, against a bar of 0.35 and 1.42 for predicting no change", "least_change_taken_as_resolved": "0.95 eV"}}}, "known_limit": "Where our DFT code holds a lanthanide's 4f shell in the core, it uses pslibrary's PAW files with an added f projector. That projector was set by agreement with VASP, so a repeat in VASP isn't wholly independent.", "warnings": ["The 4f electrons of Gd and Er are held in the core, as for a trivalent atom, by pslibrary's PAW files with an added f projector that was set by agreement with VASP.", "Nothing tests how far the two crystals would react in time, or whether this interface could be grown. Other faces, endings or oxygen contents can give very different values."], "caution": "Some of these results are doubtful; see the notes after them.", "substrate": {"formula": "ErNiSb", "space_group": "F-43m", "lattice_lengths_A": [6.252, 6.252, 6.252], "face": "(110)", "cells_in_the_ending": 1, "outer_planes_before_relaxing": "ErNiSb, ErNiSb at 2.2 Å", "on_the_relaxed_bare_face": "each element's outermost atom lies at a depth of 0.0 Å for Sb, 0.1 Å for Er and 0.3 Å for Ni", "hse06_gap_eV": 0.4, "r2scan_rvv10_gap_without_spin_orbit_coupling_eV": 0.38, "spin_orbit_coupling_included": true, "bare_ionisation_energy_eV": 3.89, "bare_electron_affinity_eV": 3.49}, "film": {"formula": "GdGaO3", "space_group": "Pnma", "lattice_lengths_A": [5.528, 7.578, 5.285], "face": "(100)", "cells_in_the_ending": 1, "outer_planes_before_relaxing": "O₂, GdO at 0.8 Å, Ga₂O at 1.2 Å, Gd at 1.5 Å", "on_the_relaxed_bare_face": "each element's outermost atom lies at a depth of 0.0 Å for O, 0.7 Å for Gd and 0.9 Å for Ga", "note": "The lattice lengths are the unstrained crystal's, and the bare levels the strained film's.", "hse06_gap_eV": 5.82, "r2scan_rvv10_gap_without_spin_orbit_coupling_eV": 4.77, "spin_orbit_coupling_included": true, "bare_ionisation_energy_eV": 7.95, "bare_electron_affinity_eV": 2.12}, "fit": "2 cells of GdGaO₃(100) on 3 of ErNiSb(110), with [010] along [1-1-2], in 82.9 Å² and 230 atoms; the film is strained by +2.4% and +1.0% in the plane and −1.2% along its normal", "values": {"valence_offset_eV": -3.97, "conduction_offset_eV": 1.45, "work_of_separation_J_per_m2": 1.65, "shortest_distance_across_A": 2.05, "interface_dipole_eV": 0.09, "alignment": "straddling (type I), with the lower conduction edge in ErNiSb and the higher valence edge in ErNiSb"}, "standard_errors": {}, "definitions": {"valence_offset_eV": "The film's valence edge less the substrate's.", "conduction_offset_eV": "The film's conduction edge less the substrate's.", "work_of_separation_J_per_m2": "The energy to part the interface into two relaxed slabs, with the film still strained.", "shortest_distance_across_A": "The shortest distance between an atom of the substrate and one of the film.", "interface_dipole_eV": "How far joining raises the film's levels against the substrate's, from where a common vacuum level puts them."}, "search": ["the learned potential PET-MAD, with D3's dispersion, relaxed 32 placings, and has a work of separation of 1.60 J/m² for this one", "ErNiSb ends, before relaxing and in one cell of its face, in ErNiSb, ErNiSb at 2.2 Å", "GdGaO₃ ends, before relaxing and in one cell of its face, in O₂, GdO at 0.8 Å, Ga₂O at 1.2 Å, Gd at 1.5 Å", "the potential has no spin, and was given Y in place of Er and Y in place of Gd"], "other_endings": [], "bonding": "shortest distance across 2.05 Å (O–Ni, the film's atom first); contacts within 1.17 times their covalent radii and 0.7 Å of both atoms' shortest: O–Ni 2.4 per nm² at 2.05–2.09 Å, O–Er 6.0 per nm² at 2.09–2.36 Å, Ga–Ni 1.2 per nm² at 2.37 Å, Ga–Sb 1.2 per nm² at 2.89 Å, Gd–Sb 3.6 per nm² at 3.28–3.55 Å", "structure": {"cell_A": [[4.421, 6.252, 0.0], [-8.841, 6.252, 0.0], [0.0, 0.0, 53.76]], "symbols": "Er Ni Sb Er Ni Sb Er Ni Sb Er Ni Sb Er Ni Sb Er Ni Sb Er Ni Sb Er Ni Sb Er Ni Sb Er Ni Sb Er Ni Sb Er Ni Sb Er Ni Sb Er Ni Sb Er Ni Sb Er Ni Sb Er Ni Sb Er Ni Sb Er Ni Sb Er Ni Sb Er Ni Sb Er Ni Sb Er Ni Sb Er Ni Sb Er Ni Sb Er Ni Sb Er Ni Sb Er Ni Sb Er Ni Sb Er Ni Sb O O Gd O Ga Ga O Gd O O O O Gd O Ga Ga O Gd O O O O Gd O Ga Ga O Gd O O O O Gd O Ga Ga O Gd O O O O Gd O Ga Ga O Gd O O O O Gd O Ga Ga O Gd O O O O Gd O Ga Ga O Gd O O O O Gd O Ga Ga O Gd O O O O Gd O Ga Ga O Gd O O O O Gd O Ga Ga O Gd O O O O Gd O Ga Ga O Gd O O O O Gd O Ga Ga O Gd O O O O Gd O Ga Ga O Gd O O O O Gd O Ga Ga O Gd O O", "substrate_atoms": 90, "positions_from_the_learned_potential_A": [[-2.21, 9.43, 6.82], [-4.42, 7.75, 7.01], [-2.21, 6.31, 6.76], [-4.42, 6.25, 9.09], [-2.21, 10.91, 9.08], [-4.42, 9.39, 9.06], [-2.21, 9.38, 11.33], [-4.42, 7.81, 11.33], [-2.21, 6.25, 11.33], [-4.42, 12.5, 13.54], [-6.63, 4.69, 13.54], [-4.42, 9.38, 13.54], [-2.21, 9.38, 15.75], [-4.42, 7.81, 15.75], [-2.21, 6.25, 15.75], [-4.42, 6.25, 17.96], [-2.21, 10.94, 17.96], [-4.42, 9.38, 17.96], [-2.21, 9.38, 20.17], [-4.42, 7.81, 20.17], [-2.21, 6.25, 20.17], [-4.43, 6.26, 22.45], [-2.21, 10.92, 22.41], [-4.43, 9.37, 22.43], [-2.2, 9.39, 24.68], [-4.45, 7.78, 24.71], [-2.23, 6.29, 24.73], [-4.47, 6.25, 27.12], [-2.31, 10.83, 26.92], [-4.41, 9.35, 26.91], [2.21, 3.18, 6.82], [-0.0, 1.49, 7.01], [-6.63, 6.31, 6.76], [0.0, 0.0, 9.09], [2.21, 4.66, 9.08], [-0.0, 3.14, 9.06], [-6.63, 9.38, 11.33], [-0.0, 1.56, 11.33], [-6.63, 6.25, 11.33], [0.0, 6.25, 13.54], [2.21, 4.69, 13.54], [-0.0, 3.13, 13.54], [2.21, 3.13, 15.75], [-0.0, 1.56, 15.75], [-6.63, 6.25, 15.75], [0.0, 0.0, 17.96], [2.21, 4.69, 17.96], [0.0, 3.13, 17.96], [-6.63, 9.38, 20.17], [0.0, 1.56, 20.17], [-6.63, 6.25, 20.17], [-8.79, 6.25, 22.38], [2.21, 4.68, 22.36], [0.03, 3.13, 22.4], [2.22, 3.21, 24.71], [0.04, 1.55, 24.62], [-6.66, 6.25, 24.76], [4.06, 6.22, 26.99], [2.15, 3.84, 27.78], [-0.04, 3.15, 26.75], [-2.21, 3.18, 6.82], [-0.0, 7.75, 7.01], [2.21, 6.31, 6.76], [0.0, 6.25, 9.09], [-2.21, 4.66, 9.08], [-4.42, 3.14, 9.06], [-2.21, 3.13, 11.33], [0.0, 7.81, 11.33], [2.21, 6.25, 11.33], [-4.42, 6.25, 13.54], [-2.21, 4.69, 13.54], [0.0, 9.38, 13.54], [-2.21, 3.13, 15.75], [0.0, 7.81, 15.75], [2.21, 6.25, 15.75], [-0.0, 6.25, 17.96], [-2.21, 4.69, 17.96], [-4.42, 3.13, 17.96], [-2.21, 3.13, 20.17], [0.0, 7.81, 20.17], [2.21, 6.25, 20.17], [-0.04, 6.26, 22.39], [-2.22, 4.7, 22.38], [-0.01, 9.39, 22.41], [-2.19, 3.16, 24.6], [0.0, 7.79, 24.64], [2.23, 6.32, 24.45], [0.27, 6.16, 26.83], [-2.18, 4.62, 26.69], [-4.31, 3.12, 26.99], [-1.98, 1.75, 47.0], [0.39, 5.1, 47.0], [-0.2, 3.0, 46.3], [-4.92, 11.03, 46.4], [-5.37, 9.17, 46.07], [-7.74, 5.82, 46.07], [-1.97, 4.25, 46.03], [2.15, 6.03, 45.98], [0.01, 0.99, 45.11], [1.76, 3.48, 45.11], [-2.74, 1.95, 44.41], [-0.06, 5.74, 44.41], [-6.79, 7.66, 43.79], [2.65, 5.68, 43.66], [1.09, 4.47, 43.46], [-1.15, 1.3, 43.46], [-0.49, 3.2, 43.38], [0.02, 7.54, 43.08], [0.4, 0.76, 42.33], [2.12, 3.18, 42.33], [-2.27, 1.62, 41.82], [0.43, 5.41, 41.83], [0.02, 2.85, 41.04], [-4.95, 11.04, 40.89], [-5.58, 9.15, 40.72], [-7.79, 6.02, 40.72], [-1.78, 4.14, 40.55], [2.09, 6.07, 40.4], [-0.04, 1.04, 39.62], [1.69, 3.51, 39.62], [-2.73, 1.94, 39.1], [-0.03, 5.73, 39.09], [-6.75, 7.63, 38.31], [2.64, 5.7, 38.16], [1.06, 4.46, 37.99], [-1.15, 1.33, 37.99], [-0.53, 3.22, 37.82], [0.02, 7.54, 37.67], [0.43, 0.73, 36.89], [2.15, 3.19, 36.89], [-2.27, 1.62, 36.36], [0.43, 5.41, 36.37], [0.02, 2.85, 35.58], [-4.95, 11.04, 35.44], [-5.58, 9.15, 35.26], [-7.79, 6.02, 35.26], [-1.78, 4.14, 35.09], [2.09, 6.07, 34.94], [-0.04, 1.04, 34.16], [1.69, 3.51, 34.16], [-2.75, 2.0, 33.55], [-0.04, 5.78, 33.6], [-6.72, 7.71, 32.79], [2.57, 5.79, 32.63], [0.97, 4.51, 32.54], [-1.13, 1.41, 32.62], [-0.53, 3.25, 32.3], [0.01, 7.54, 32.06], [0.29, 0.71, 31.54], [2.16, 3.46, 31.42], [-2.36, 1.7, 30.72], [0.35, 5.5, 30.84], [0.07, 2.79, 30.08], [-4.5, 10.88, 30.02], [-5.68, 9.12, 29.71], [-7.56, 6.08, 29.87], [-1.66, 4.12, 29.58], [2.46, 5.88, 30.06], [-0.03, 0.82, 28.94], [2.06, 5.88, 27.94], [-6.4, 4.87, 47.0], [-4.03, 8.23, 47.0], [-4.62, 6.13, 46.3], [-0.5, 7.91, 46.4], [-0.95, 6.05, 46.07], [-3.32, 2.7, 46.07], [-6.39, 7.38, 46.03], [-2.27, 9.16, 45.98], [-4.41, 4.12, 45.11], [-2.66, 6.6, 45.11], [-7.16, 5.08, 44.41], [-4.48, 8.87, 44.41], [-2.37, 4.54, 43.79], [-1.77, 8.81, 43.66], [-3.33, 7.6, 43.46], [-5.57, 4.42, 43.46], [-4.91, 6.33, 43.38], [-4.4, 10.66, 43.08], [-4.02, 3.88, 42.33], [-2.31, 6.31, 42.33], [-6.69, 4.75, 41.82], [-3.99, 8.54, 41.83], [-4.4, 5.98, 41.04], [-0.53, 7.91, 40.89], [-1.16, 6.02, 40.72], [-3.37, 2.9, 40.72], [-6.2, 7.26, 40.55], [-2.33, 9.2, 40.4], [-4.46, 4.17, 39.62], [-2.73, 6.63, 39.62], [-7.15, 5.07, 39.1], [-4.45, 8.86, 39.09], [-2.33, 4.51, 38.31], [-1.78, 8.82, 38.16], [-3.36, 7.58, 37.99], [-5.57, 4.46, 37.99], [-4.95, 6.35, 37.82], [-4.4, 10.66, 37.67], [-3.99, 3.85, 36.89], [-2.27, 6.31, 36.89], [-6.69, 4.75, 36.36], [-3.99, 8.54, 36.37], [-4.4, 5.98, 35.58], [-0.53, 7.91, 35.44], [-1.16, 6.02, 35.26], [-3.37, 2.9, 35.26], [-6.2, 7.26, 35.09], [-2.33, 9.2, 34.94], [-4.46, 4.17, 34.16], [-2.73, 6.63, 34.16], [-2.74, 11.25, 33.69], [-4.46, 8.87, 33.6], [-2.37, 4.47, 32.89], [-1.77, 8.79, 32.72], [-3.35, 7.59, 32.58], [-5.59, 4.44, 32.63], [-4.93, 6.33, 32.56], [-4.38, 10.68, 32.27], [-4.04, 3.86, 31.26], [-2.39, 6.22, 31.54], [-6.63, 4.72, 31.06], [-3.97, 8.43, 30.85], [-4.58, 6.05, 30.38], [-0.81, 7.76, 29.88], [-1.49, 5.97, 29.9], [-3.23, 3.04, 29.66], [-6.33, 7.43, 30.37], [-2.39, 9.28, 29.53], [-6.1, 5.47, 28.6], [-3.05, 6.4, 28.77]], "relaxed_positions_A": [[-2.21, 9.43, 6.82], [-4.42, 7.75, 7.01], [-2.21, 6.31, 6.76], [-4.42, 6.25, 9.09], [-2.21, 10.91, 9.08], [-4.42, 9.39, 9.06], [-2.21, 9.38, 11.33], [-4.42, 7.81, 11.33], [-2.21, 6.25, 11.33], [-4.42, 12.5, 13.54], [-6.63, 4.69, 13.54], [-4.42, 9.38, 13.54], [-2.21, 9.38, 15.75], [-4.42, 7.81, 15.75], [-2.21, 6.25, 15.75], [-4.42, 6.25, 17.96], [-2.21, 10.94, 17.96], [-4.42, 9.38, 17.96], [-2.21, 9.38, 20.17], [-4.42, 7.81, 20.17], [-2.21, 6.25, 20.17], [-4.44, 6.26, 22.42], [-2.21, 10.93, 22.39], [-4.43, 9.37, 22.39], [-2.21, 9.37, 24.61], [-4.43, 7.78, 24.63], [-2.22, 6.27, 24.65], [-4.43, 6.23, 27.0], [-2.25, 10.82, 26.77], [-4.42, 9.35, 26.82], [2.21, 3.18, 6.82], [-0.0, 1.49, 7.01], [-6.63, 6.31, 6.76], [0.0, 0.0, 9.09], [2.21, 4.66, 9.08], [-0.0, 3.14, 9.06], [-6.63, 9.38, 11.33], [0.0, 1.56, 11.33], [-6.63, 6.25, 11.33], [0.0, 6.25, 13.54], [2.21, 4.69, 13.54], [0.0, 3.13, 13.54], [2.21, 3.13, 15.75], [0.0, 1.56, 15.75], [-6.63, 6.25, 15.75], [0.0, 0.0, 17.96], [2.21, 4.69, 17.96], [0.0, 3.13, 17.96], [-6.63, 9.38, 20.17], [0.0, 1.56, 20.17], [-6.63, 6.25, 20.17], [-8.8, 6.25, 22.35], [2.21, 4.67, 22.33], [0.02, 3.13, 22.37], [2.24, 3.17, 24.64], [0.03, 1.56, 24.57], [-6.67, 6.24, 24.68], [4.04, 6.16, 26.88], [2.05, 3.83, 27.71], [-0.03, 3.13, 26.64], [-2.21, 3.18, 6.82], [-0.0, 7.75, 7.01], [2.21, 6.31, 6.76], [0.0, 6.25, 9.09], [-2.21, 4.66, 9.08], [-4.42, 3.14, 9.06], [-2.21, 3.13, 11.33], [0.0, 7.81, 11.33], [2.21, 6.25, 11.33], [-4.42, 6.25, 13.54], [-2.21, 4.69, 13.54], [0.0, 9.38, 13.54], [-2.21, 3.13, 15.75], [0.0, 7.81, 15.75], [2.21, 6.25, 15.75], [0.0, 6.25, 17.96], [-2.21, 4.69, 17.96], [-4.42, 3.13, 17.96], [-2.21, 3.13, 20.17], [0.0, 7.81, 20.17], [2.21, 6.25, 20.17], [-0.03, 6.26, 22.36], [-2.22, 4.7, 22.36], [-0.01, 9.39, 22.38], [-2.2, 3.14, 24.53], [-0.0, 7.8, 24.57], [2.23, 6.31, 24.39], [0.32, 6.12, 26.7], [-2.13, 4.59, 26.6], [-4.31, 3.13, 26.89], [-1.98, 1.74, 46.93], [0.39, 5.1, 46.93], [-0.2, 3.0, 46.23], [-4.92, 11.02, 46.33], [-5.37, 9.17, 46.0], [-7.74, 5.82, 46.0], [-1.97, 4.25, 45.96], [2.15, 6.02, 45.91], [0.01, 0.99, 45.04], [1.76, 3.47, 45.04], [-2.74, 1.94, 44.34], [-0.06, 5.73, 44.34], [-6.79, 7.65, 43.72], [2.65, 5.67, 43.59], [1.09, 4.46, 43.39], [-1.16, 1.29, 43.39], [-0.49, 3.2, 43.31], [0.02, 7.53, 43.01], [0.4, 0.75, 42.26], [2.11, 3.17, 42.26], [-2.28, 1.62, 41.75], [0.43, 5.41, 41.76], [0.02, 2.84, 40.97], [-4.95, 11.03, 40.83], [-5.58, 9.14, 40.65], [-7.79, 6.02, 40.65], [-1.78, 4.13, 40.48], [2.09, 6.06, 40.33], [-0.04, 1.04, 39.55], [1.69, 3.5, 39.55], [-2.74, 1.94, 39.03], [-0.04, 5.72, 39.02], [-6.75, 7.63, 38.24], [2.64, 5.69, 38.1], [1.06, 4.45, 37.92], [-1.16, 1.33, 37.92], [-0.53, 3.21, 37.75], [0.02, 7.53, 37.6], [0.42, 0.72, 36.82], [2.14, 3.18, 36.82], [-2.28, 1.62, 36.29], [0.43, 5.41, 36.3], [0.02, 2.84, 35.51], [-4.95, 11.03, 35.37], [-5.58, 9.14, 35.19], [-7.79, 6.02, 35.19], [-1.78, 4.13, 35.02], [2.09, 6.06, 34.87], [-0.04, 1.04, 34.09], [1.69, 3.5, 34.09], [-2.74, 1.99, 33.51], [-0.06, 5.76, 33.55], [-6.76, 7.7, 32.69], [2.54, 5.79, 32.56], [0.97, 4.51, 32.47], [-1.15, 1.39, 32.54], [-0.5, 3.21, 32.27], [-0.02, 7.54, 32.0], [0.22, 0.69, 31.42], [2.17, 3.48, 31.34], [-2.37, 1.73, 30.67], [0.32, 5.48, 30.79], [0.05, 2.78, 30.0], [-4.47, 10.87, 29.85], [-5.71, 9.13, 29.59], [-7.56, 6.08, 29.72], [-1.72, 4.13, 29.6], [2.46, 5.89, 29.97], [-0.03, 0.82, 28.78], [2.07, 5.92, 27.82], [-6.4, 4.87, 46.93], [-4.03, 8.22, 46.93], [-4.62, 6.12, 46.23], [-0.5, 7.9, 46.33], [-0.95, 6.04, 46.0], [-3.32, 2.69, 46.0], [-6.39, 7.37, 45.96], [-2.27, 9.15, 45.91], [-4.42, 4.11, 45.04], [-2.66, 6.59, 45.04], [-7.16, 5.07, 44.34], [-4.48, 8.86, 44.34], [-2.37, 4.53, 43.72], [-1.77, 8.8, 43.59], [-3.33, 7.59, 43.39], [-5.58, 4.41, 43.39], [-4.91, 6.32, 43.31], [-4.41, 10.65, 43.01], [-4.02, 3.88, 42.26], [-2.31, 6.3, 42.26], [-6.7, 4.74, 41.75], [-4.0, 8.53, 41.76], [-4.4, 5.97, 40.97], [-0.53, 7.9, 40.83], [-1.16, 6.02, 40.65], [-3.37, 2.89, 40.65], [-6.2, 7.25, 40.48], [-2.33, 9.19, 40.33], [-4.46, 4.16, 39.55], [-2.73, 6.62, 39.55], [-7.16, 5.06, 39.03], [-4.46, 8.85, 39.02], [-2.33, 4.5, 38.24], [-1.78, 8.82, 38.1], [-3.36, 7.58, 37.92], [-5.58, 4.45, 37.92], [-4.95, 6.34, 37.75], [-4.4, 10.65, 37.6], [-4.0, 3.84, 36.82], [-2.28, 6.3, 36.82], [-6.7, 4.74, 36.29], [-4.0, 8.53, 36.3], [-4.4, 5.97, 35.51], [-0.53, 7.9, 35.37], [-1.16, 6.02, 35.19], [-3.37, 2.89, 35.19], [-6.2, 7.25, 35.02], [-2.33, 9.19, 34.87], [-4.46, 4.16, 34.09], [-2.73, 6.62, 34.09], [-2.73, 11.27, 33.62], [-4.46, 8.87, 33.56], [-2.36, 4.47, 32.78], [-1.81, 8.81, 32.64], [-3.37, 7.59, 32.51], [-5.6, 4.44, 32.54], [-4.93, 6.33, 32.49], [-4.37, 10.66, 32.15], [-4.08, 3.86, 31.23], [-2.38, 6.27, 31.45], [-6.66, 4.75, 30.98], [-4.02, 8.46, 30.79], [-4.59, 6.07, 30.27], [-0.77, 7.75, 29.78], [-1.49, 5.99, 29.79], [-3.29, 3.03, 29.59], [-6.38, 7.44, 30.27], [-2.4, 9.28, 29.4], [-6.07, 5.45, 28.52], [-3.03, 6.46, 28.66]], "largest_force_eV_per_A": 0.025}, "notes_on_the_results": {"warnings": ["The joined cell has rearranged, moving an atom of Ni in ErNiSb by 1.3 Å and an atom of O in GdGaO₃ by 2.6 Å, and another search could end elsewhere.", "The crystals have begun to react or mix, and the values include that. These atoms have lost at least half of their shortest bonds to their own crystal, and are bonded to the other: 1 O of GdGaO₃ (from Ga to Er)."]}, "run_times": ["structure search with the learned potential PET-MAD and D3 (230 atoms): 746 s on 16 vCPUs (AMD EPYC).", "r²SCAN+rVV10 potentials and edges of a bulk crystal in our DFT code (3 atoms): 5 s on 16 vCPUs (AMD EPYC).", "HSE06 band edges of a bulk crystal in our DFT code (3 atoms): 26 s on 16 vCPUs (AMD EPYC).", "r²SCAN+rVV10 potentials and edges of a bulk crystal in our DFT code (20 atoms): 6 s on 16 vCPUs (AMD EPYC).", "HSE06 band edges of a bulk crystal in our DFT code (20 atoms): 21 s on 60 vCPUs (AMD EPYC).", "r²SCAN+rVV10 relaxation of a slab in our DFT code, 3 runs (140 to 230 atoms): 458 to 10,064 s each on 16 vCPUs (AMD EPYC, Intel Xeon).", "r²SCAN+rVV10 single point of a slab in our DFT code (230 atoms): 2,685 s on 60 vCPUs (Intel Xeon).", "r²SCAN+rVV10 relaxation of a slab in our DFT code (90 atoms): 177 s on 16 vCPUs (AMD EPYC).", "r²SCAN+rVV10 single point of a slab in our DFT code (90 atoms): 221 s on 16 vCPUs (Intel Xeon).", "r²SCAN+rVV10 single point of a slab in our DFT code (140 atoms): 230 s on 16 vCPUs (AMD EPYC)."]}